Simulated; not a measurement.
{"property": "nucleation of a metal on a surface: a small cluster, flat against heaped", "metal": "Sn", "atoms": 6, "substrate": "Ti(0001)", "series": ["Sn clusters on Ti(0001), by the number of atoms", "Clusters of 6 atoms on Ti(0001), by the metal", "Clusters of 6 Sn atoms, by the substrate"], "slab": "The slab was cut from the bulk crystal, and its lowest 32 atoms are held. Its cell has 64 atoms.", "method": "Plane-wave PAW DFT, with a dipole correction, a 3×3 k-mesh and 0.15 eV of Gaussian smearing, from which the energies are extrapolated to none. PBEsol (cutoff 420 eV) chose the structures. r²SCAN+rVV10 (450 eV) and RPBE (420 eV) relaxed those again wherever they give a value, with no wider search. Each of these has its own lattice constant, with r²SCAN+rVV10's c/a. In the DFT code each final energy had a search for lower electronic states with collinear spins, which doesn't try every magnetic order. There is no spin–orbit, zero-point or thermal term, and no vibrations were calculated. The free atom is in each method's lowest state, which needn't be the real atom's.", "search": "The learned potentials PET-MAD-S v1.6.0 and PET-OMat-S v1.0.0 (with D3) relaxed 200 random, grown and altered starts, and any that split or came within 4.3 Å of its periodic image was dropped. PBEsol at 420 eV on a 2×2 k-mesh shifted off Γ began to relax 18 of their low structures, and went on with 8, of which 4 had the full settings. A potential also chose some of the relaxations' steps, but every structure here ends on DFT's own forces (at most 0.06 eV/Å, or 0.08 in the other relaxed methods).", "definitions": "A cluster is heaped if an atom sits on top of others, or stands over 1.2 Å above one and clearly further from the slab, so an upright one counts. Any other is called flat, and can be tilted, puckered or even three-dimensional. Either may be a saddle. One under which a bond of the slab has parted counts apart, as reacted. Reactions, alloying and defects weren't searched for. But for their difference, the energies are of the lower of flat and heaped, and a positive binding is a gain.", "known_errors": "This method missed our own marks against measurements. In r²SCAN+rVV10, dimers' binding on metals had a median error of 47% (0.09 eV; always guessing the measured median gives 34%), too strong in 6 of 14, with the right sign in 10 of 11 changes over 0.1 eV. Lone atoms' binding, nearly all on metals, had a median error of 26% (0.53 eV; always guessing the measured median gives 15%), too strong in 21 of 26, with the right sign in 48 of 62 changes over 0.1 eV. Whether the flat cluster of six is the lower gave the observed wetting in 50 of 59 pairs, and wrongly said 'wets' in 9 and 'does not wet' in 0, while guessing that metals alone are wetted gets 50. No nitride, silica or passivated face was among these. A search of twice the effort from another seed, on 25 random pairs of this sort, ended over 0.1 eV lower for 8 of 129 structures and as much higher for 1 (by at most 1.2 eV, or 11% of that one's binding against free atoms). It found 6 forms that the first hadn't, and missed 3. With a denser mesh (and a metal one layer thicker) or a wider sheet, the binding per atom of 12 clusters of four against free atoms moved by at most 0.09 eV (2%). Heaped less flat moved by at most 0.11 eV (10% of its mean size), but for one case whose new search missed the lowest heap, by 2.0 eV.", "doubts": ["Some of these results are doubtful; see the notes after them."], "energies_eV": {"heaped less flat, for the whole cluster (positive if flat is lower)": {"PBEsol": 0.71, "r²SCAN+rVV10": 0.54, "RPBE": 0.58}, "binding per atom, against lone adatoms": {"PBEsol": 0.14, "r²SCAN+rVV10": 0.11, "RPBE": 0.01}, "binding of the last atom, against a lone adatom": {"PBEsol": 0.09, "r²SCAN+rVV10": 0.09, "RPBE": 0.01}, "binding per atom, against free atoms": {"PBEsol": 4.69, "r²SCAN+rVV10": 4.42, "RPBE": 3.79}, "binding against two clusters, of 4 and 2 atoms": {"PBEsol": 0.06, "r²SCAN+rVV10": -0.04, "RPBE": -0.09}, "binding against two clusters, of 3 and 3 atoms": {"PBEsol": -0.05, "r²SCAN+rVV10": 0.04, "RPBE": -0.1}}, "agreement_on_the_sign": {"heaped less flat, for the whole cluster (positive if flat is lower)": "all 3 methods agree", "binding per atom, against lone adatoms": "too close to tell, as a value is within 0.04 eV of zero"}, "structures_in_PBEsol": {"surface_cell_ang": [[11.6, 0.0], [5.8, 10.05]], "flat": {"shape": "planar", "raised_atoms": 0, "distances_between_neighbours_ang": [2.9, 2.91, 2.97, 3.04, 3.07], "each_atom's_nearest_in_the_slab_ang": ["Ti 2.67, Ti 2.94", "Ti 2.70, Ti 2.96", "Ti 2.66, Ti 3.01", "Ti 2.77, Ti 2.86", "Ti 2.86, Ti 2.98, Ti 3.08", "Ti 2.84, Ti 2.86, Ti 3.11"], "heights_over_the_clean_slab's_highest_atom_but_H_ang": [2.21, 2.25, 2.24, 2.35, 2.43, 2.36], "largest_move_of_a_slab_atom_but_H_ang": 0.28, "atoms'_Hirshfeld_moments_muB": [0.0, 0.0, 0.0, 0.0, 0.0, 0.0], "moment_of_the_cell_muB": 10.0, "work_function_eV": 4.63, "binding_within_the_cluster_lifted_off_and_frozen_eV": 11.14, "binding_of_that_frozen_cluster_to_the_slab_eV": 17.02, "distance_to_its_periodic_image_ang": 5.1, "atoms_from_its_middle_ang": ["Sn 3.85 1.27 -0.10", "Sn -2.16 3.71 -0.06", "Sn -3.16 -2.81 -0.06", "Sn -0.75 1.10 0.05", "Sn -0.38 -1.95 0.12", "Sn 2.60 -1.34 0.05"], "nearest_slab_atoms_ang": ["Ti -4.30 -2.76 -2.46", "Ti 4.56 2.34 -2.44", "Ti -2.77 4.76 -2.46", "Ti -1.29 2.19 -2.44", "Ti 1.52 -2.75 -2.17", "Ti 3.13 -0.23 -2.52", "Ti -1.32 -2.81 -2.44", "Ti 0.24 -0.27 -2.26", "Ti 4.35 -2.74 -2.11", "Ti -4.04 2.32 -2.17", "Ti 1.60 2.22 -2.13", "Ti -2.63 -0.39 -2.10", "Ti 5.84 -0.19 -2.16", "Ti 0.11 4.77 -2.16", "Ti -2.82 -5.29 -2.17"]}, "heaped": {"shape": "three-dimensional", "raised_atoms": 1, "distances_between_neighbours_ang": [2.91, 2.91, 2.92, 2.94, 3.0, 3.37, 3.45, 3.49], "each_atom's_nearest_in_the_slab_ang": ["Ti 2.59", "Ti 2.68, Ti 2.97", "Ti 2.65, Ti 2.98", "Ti 2.72, Ti 2.91", "Ti 2.76, Ti 3.00, Ti 3.02", "Ti 4.40"], "heights_over_the_clean_slab's_highest_atom_but_H_ang": [2.15, 2.2, 2.17, 2.35, 2.36, 4.41], "largest_move_of_a_slab_atom_but_H_ang": 0.37, "atoms'_Hirshfeld_moments_muB": [0.0, 0.0, 0.0, 0.0, 0.0, 0.0], "moment_of_the_cell_muB": 10.5, "work_function_eV": 4.36, "binding_within_the_cluster_lifted_off_and_frozen_eV": 12.36, "binding_of_that_frozen_cluster_to_the_slab_eV": 15.08, "distance_to_its_periodic_image_ang": 5.7, "atoms_from_its_middle_ang": ["Sn -3.08 0.12 -0.46", "Sn 1.76 -3.79 -0.41", "Sn 2.69 2.70 -0.44", "Sn 0.05 -1.33 -0.26", "Sn -0.17 2.04 -0.24", "Sn -1.25 0.26 1.80"], "nearest_slab_atoms_ang": ["Ti -3.74 0.28 -2.96", "Ti 3.73 2.85 -2.87", "Ti 2.22 -4.83 -2.83", "Ti 0.70 -2.27 -2.73", "Ti 0.77 2.84 -2.71", "Ti -0.77 0.24 -2.57", "Ti -2.17 2.62 -2.44", "Ti 2.10 0.34 -2.41", "Ti -2.17 -2.16 -2.47", "Ti 3.60 -2.26 -2.52", "Ti -0.54 -4.71 -2.43", "Ti 2.21 5.22 -2.51"]}}, "lone_adatom": {"binding_against_the_free_atom_eV": {"PBEsol": 4.56, "r²SCAN+rVV10": 4.32, "RPBE": 3.78}, "in_PBEsol": {"each_atom's_nearest_in_the_slab_ang": ["Ti 2.74, Ti 2.80, Ti 2.88"], "heights_over_the_clean_slab's_highest_atom_but_H_ang": [2.18], "largest_move_of_a_slab_atom_but_H_ang": 0.17, "atoms'_Hirshfeld_moments_muB": [0.0], "moment_of_the_cell_muB": 15.2, "work_function_eV": 4.52}}, "free_atom's_unpaired_electrons": {"PBEsol": 2.0, "r²SCAN+rVV10": 2.0, "RPBE": 2.0}, "clean_slab_in_PBEsol": {"work_function_eV": 4.47}, "other_runs": "Those of the lone adatom, the clean slab and the other references are in this pair's record of two atoms, and each smaller cluster's in its own.", "notes_on_the_results": {"doubts": ["The program questioned the state or energy of the lone adatom in PBEsol (unconfirmed_state), the flat cluster of 5 in PBEsol (unconfirmed_state), the heaped cluster of 5 in PBEsol (unconfirmed_state), the flat cluster in PBEsol (unconfirmed_state), the heaped cluster in PBEsol (unconfirmed_state), the clean slab in PBEsol (unconfirmed_state) and the free atom in PBEsol (fractionally_occupied_shell).", "The clean slab is magnetic in PBEsol, r²SCAN+rVV10 and RPBE, which may be an artefact, and the energies there include whatever of that magnetism the metal quenches."]}, "run_times": ["search for a cluster's structures on the learned potential PET-MAD-S v1.6.0 (70 atoms): 720 s on 8 vCPUs (AMD EPYC).", "search for a cluster's structures on the learned potential PET-OMat-S v1.0.0 (70 atoms): 223 s on 8 vCPUs (Intel Xeon).", "PBEsol points of a first look at a cluster (first steps chosen on PET-MAD-S v1.6.0, corrected to them), in the DFT code, 10 runs (70 atoms): 231 to 457 s each on 8 vCPUs (AMD EPYC, AMD EPYC 9755, Intel Xeon).", "PBEsol points of a first look at a cluster (first steps chosen on PET-OMat-S v1.0.0, corrected to them), in the DFT code, 8 runs (70 atoms): 197 to 479 s each on 8 vCPUs (AMD EPYC, AMD EPYC 9755, Intel Xeon).", "PBEsol points that relax a cluster (first steps chosen on PET-OMat-S v1.0.0, corrected to them), in the DFT code (70 atoms): 605 s on 8 vCPUs (AMD EPYC 9755).", "PBEsol points that relax a cluster (first steps chosen on PET-MAD-S v1.6.0, corrected to them), in the DFT code, 3 runs (70 atoms): 158 to 1,068 s each on 8 vCPUs (AMD EPYC, AMD EPYC 9755, Intel Xeon).", "PBEsol points that relax a cluster, with the search for lower states (first steps chosen on PET-MAD-S v1.6.0, corrected to them), in the DFT code, 2 runs (70 atoms): 1,156 to 5,171 s each on 16 vCPUs (AMD EPYC, Intel Xeon Platinum 8259CL).", "PBEsol points that relax a cluster, with the search for lower states (first steps chosen on PET-OMat-S v1.0.0, corrected to them), in the DFT code, 2 runs (70 atoms): 1,083 to 2,791 s each on 16 vCPUs (AMD EPYC, AMD EPYC 9755).", "r²SCAN+rVV10 points that relax a cluster, with the search for lower states (first steps chosen on PET-MAD-S v1.6.0, corrected to them), in the DFT code, 2 runs (70 atoms): 788 to 1,587 s each on 16 vCPUs (AMD EPYC, Intel Xeon).", "RPBE points that relax a cluster, with the search for lower states (first steps chosen on PET-MAD-S v1.6.0, corrected to them), in the DFT code, 2 runs (70 atoms): 517 to 586 s each on 16 vCPUs (AMD EPYC, Intel Xeon).", "PBEsol single points of a cluster lifted off its slab, with the search for lower states, in the DFT code, 2 runs (6 atoms): 49 to 78 s each on 8 vCPUs (Intel Xeon)."]}